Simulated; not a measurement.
{"property": "nucleation of a metal on a surface: a small cluster, flat against heaped", "metal": "Cu", "atoms": 2, "substrate": "Mo(110)", "series": ["Cu clusters on Mo(110), by the number of atoms", "Clusters of 2 atoms on Mo(110), by the metal", "Clusters of 2 Cu atoms, by the substrate"], "slab": "The slab was cut from the bulk crystal, and its lowest 48 atoms are held. Its cell has 96 atoms.", "method": "Plane-wave PAW DFT, with a dipole correction, a 3×3 k-mesh and 0.15 eV of Gaussian smearing, from which the energies are extrapolated to none. r²SCAN+rVV10 (cutoff 450 eV) chose the structures. RPBE (420 eV) and PBEsol (420 eV) relaxed those again wherever they give a value, with no wider search. Each of these has its own lattice constant. In the DFT code each final energy had a search for lower electronic states with collinear spins, which doesn't try every magnetic order. There is no spin–orbit, zero-point or thermal term, and no vibrations were calculated. The free atom is in each method's lowest state, which needn't be the real atom's.", "search": "The learned potentials PET-MAD-S v1.6.0 and PET-OMat-S v1.0.0 (with D3) relaxed 200 random, grown and altered starts, and any that split or came within 4.3 Å of its periodic image was dropped. r²SCAN+rVV10 at 450 eV on a 2×2 k-mesh shifted off Γ began to relax 7 of their low structures, and went on with 3, of which 1 had the full settings. A potential also chose some of the relaxations' steps, but every structure here ends on DFT's own forces (at most 0.06 eV/Å, or 0.08 in the other relaxed methods).", "definitions": "A cluster is heaped if an atom sits on top of others, or stands over 1.2 Å above one and clearly further from the slab, so an upright one counts. Any other is called flat, and can be tilted, puckered or even three-dimensional. Either may be a saddle. One under which a bond of the slab has parted counts apart, as reacted. Reactions, alloying and defects weren't searched for. But for their difference, the energies are of the lower of flat and heaped, and a positive binding is a gain.", "known_errors": "This method missed our own marks against measurements. In r²SCAN+rVV10, dimers' binding on metals had a median error of 47% (0.09 eV; always guessing the measured median gives 34%), too strong in 6 of 14, with the right sign in 10 of 11 changes over 0.1 eV. Lone atoms' binding, nearly all on metals, had a median error of 26% (0.53 eV; always guessing the measured median gives 15%), too strong in 21 of 26, with the right sign in 48 of 62 changes over 0.1 eV. Whether the flat cluster of six is the lower gave the observed wetting in 50 of 59 pairs, and wrongly said 'wets' in 9 and 'does not wet' in 0, while guessing that metals alone are wetted gets 50. No nitride, silica or passivated face was among these. A search of twice the effort from another seed, on 25 random pairs of this sort, ended over 0.1 eV lower for 8 of 129 structures and as much higher for 1 (by at most 1.2 eV, or 11% of that one's binding against free atoms). It found 6 forms that the first hadn't, and missed 3. With a denser mesh (and a metal one layer thicker) or a wider sheet, the binding per atom of 12 clusters of four against free atoms moved by at most 0.09 eV (2%). Heaped less flat moved by at most 0.11 eV (10% of its mean size), but for one case whose new search missed the lowest heap, by 2.0 eV.", "energies_eV": {"binding per atom, against lone adatoms": {"r²SCAN+rVV10": 0.14, "RPBE": 0.08, "PBEsol": 0.14}, "binding of the last atom, against a lone adatom": {"r²SCAN+rVV10": 0.27, "RPBE": 0.16, "PBEsol": 0.27}, "energy per atom over the bulk metal": {"r²SCAN+rVV10": 0.25, "RPBE": 0.01, "PBEsol": 0.2}, "binding per atom, against free atoms": {"r²SCAN+rVV10": 3.89, "RPBE": 3.03, "PBEsol": 3.88}}, "agreement_on_the_sign": {"binding per atom, against lone adatoms": "all 3 methods agree"}, "forms_not_found": {"heaped": "Of the heaped structures that r²SCAN+rVV10 followed, 1 became flat."}, "structures_in_r²SCAN+rVV10": {"surface_cell_ang": [[10.89, -7.7], [7.26, 10.27]], "flat": {"shape": "a line", "raised_atoms": 0, "distances_between_neighbours_ang": [2.49], "each_atom's_nearest_in_the_slab_ang": ["Mo 2.49, Mo 2.53, Mo 2.80", "Mo 2.49, Mo 2.53, Mo 2.80"], "heights_over_the_clean_slab's_highest_atom_but_H_ang": [1.91, 1.91], "largest_move_of_a_slab_atom_but_H_ang": 0.08, "bader_charge_e": -0.53, "atoms'_Hirshfeld_moments_muB": [0.0, 0.0], "moment_of_the_cell_muB": 0.0, "work_function_eV": 4.61, "binding_within_the_cluster_lifted_off_and_frozen_eV": 1.96, "binding_of_that_frozen_cluster_to_the_slab_eV": 5.82, "distance_to_its_periodic_image_ang": 11.2, "atoms_from_its_middle_ang": ["Cu -1.24 -0.09 0.00", "Cu 1.24 0.09 0.00"], "nearest_slab_atoms_ang": ["Mo -0.42 1.35 -1.86", "Mo 0.43 -1.35 -1.86", "Mo -2.32 -1.33 -1.92", "Mo 2.33 1.32 -1.92", "Mo -3.15 1.26 -1.86", "Mo 3.15 -1.26 -1.86"]}}, "lone_adatom": {"binding_against_the_free_atom_eV": {"r²SCAN+rVV10": 3.75, "RPBE": 2.95, "PBEsol": 3.74}, "in_r²SCAN+rVV10": {"each_atom's_nearest_in_the_slab_ang": ["Mo 2.50, Mo 2.50"], "heights_over_the_clean_slab's_highest_atom_but_H_ang": [1.89], "largest_move_of_a_slab_atom_but_H_ang": 0.05, "bader_charge_e": -0.27, "atoms'_Hirshfeld_moments_muB": [0.0], "moment_of_the_cell_muB": 0.0, "work_function_eV": 4.65}}, "free_atom's_unpaired_electrons": {"r²SCAN+rVV10": 1.0, "RPBE": 1.0, "PBEsol": 1.0}, "bulk_metal_cohesive_energy_eV": {"r²SCAN+rVV10": 4.14, "RPBE": 3.04, "PBEsol": 4.08}, "clean_slab_in_r²SCAN+rVV10": {"work_function_eV": 4.75}, "run_times": ["search for a cluster's structures on the learned potential PET-MAD-S v1.6.0, 2 runs (97 to 98 atoms): 125 to 377 s each on 8 vCPUs (AMD EPYC, Intel Xeon).", "search for a cluster's structures on the learned potential PET-OMat-S v1.0.0, 2 runs (97 to 98 atoms): 98 to 445 s each on 8 vCPUs (AMD EPYC, Intel Xeon).", "r²SCAN+rVV10 points of a first look at a cluster (first steps chosen on PET-MAD-S v1.6.0, corrected to them), in the DFT code, 4 runs (97 to 98 atoms): 176 to 605 s each on 8 vCPUs (AMD EPYC, Intel Xeon).", "r²SCAN+rVV10 points of a first look at a cluster (first steps chosen on PET-OMat-S v1.0.0, corrected to them), in the DFT code, 5 runs (98 atoms): 160 to 463 s each on 8 vCPUs (AMD EPYC, Intel Xeon).", "r²SCAN+rVV10 points that relax a cluster (first steps chosen on PET-MAD-S v1.6.0, corrected to them), in the DFT code, 3 runs (97 to 98 atoms): 102 to 246 s each on 8 vCPUs (AMD EPYC, Intel Xeon).", "r²SCAN+rVV10 points that relax a cluster (first steps chosen on PET-OMat-S v1.0.0, corrected to them), in the DFT code (98 atoms): 610 s on 8 vCPUs (AMD EPYC).", "r²SCAN+rVV10 points that relax a cluster, with the search for lower states (first steps chosen on PET-MAD-S v1.6.0, corrected to them), in the DFT code, 2 runs (97 to 98 atoms): 480 to 629 s each on 32 vCPUs (AMD EPYC).", "RPBE points that relax a cluster, with the search for lower states (first steps chosen on PET-MAD-S v1.6.0, corrected to them), in the DFT code, 2 runs (97 to 98 atoms): 296 to 353 s each on 32 vCPUs (AMD EPYC).", "PBEsol points that relax a cluster, with the search for lower states (first steps chosen on PET-MAD-S v1.6.0, corrected to them), in the DFT code, 2 runs (97 to 98 atoms): 217 to 266 s each on 32 vCPUs (AMD EPYC).", "r²SCAN+rVV10 single points of a cluster lifted off its slab, with the search for lower states, in the DFT code (2 atoms): 66 s on 8 vCPUs (Intel Xeon).", "r²SCAN+rVV10 relaxation of a bulk metal in the DFT code, 2 runs (1 atoms): 8 to 9 s each on 8 vCPUs (AMD EPYC).", "r²SCAN+rVV10 relaxation of a clean slab (96 atoms): 973 s on 16 vCPUs (AMD EPYC).", "test of whether clusters break a slab's bonds, on the learned potential PET-MAD-S v1.6.0 (100 atoms): 82 s on 4 vCPUs (Intel Xeon).", "test of whether clusters break a slab's bonds, on the learned potential PET-OMat-S v1.0.0 (100 atoms): 59 s on 4 vCPUs (Intel Xeon).", "RPBE relaxation of a bulk metal in the DFT code, 2 runs (1 atoms): 6 to 7 s each on 8 vCPUs (AMD EPYC).", "RPBE relaxation of a clean slab, 2 runs (96 atoms): 52 to 406 s each on 16 vCPUs (AMD EPYC).", "PBEsol relaxation of a bulk metal in the DFT code, 2 runs (1 atoms): 7 s each on 8 vCPUs (AMD EPYC).", "PBEsol relaxation of a clean slab, 2 runs (96 atoms): 48 to 577 s each on 16 vCPUs (AMD EPYC).", "r²SCAN+rVV10 single point of a clean slab, with the search for lower states, in the DFT code (96 atoms): 891 s on 16 vCPUs (AMD EPYC).", "r²SCAN+rVV10 states of a free atom in the DFT code (1 atoms): 31 s on 8 vCPUs (AMD EPYC).", "RPBE single point of a clean slab, with the search for lower states, in the DFT code (96 atoms): 519 s on 16 vCPUs (AMD EPYC).", "RPBE states of a free atom in the DFT code (1 atoms): 11 s on 8 vCPUs (AMD EPYC).", "PBEsol single point of a clean slab, with the search for lower states, in the DFT code (96 atoms): 446 s on 16 vCPUs (AMD EPYC).", "PBEsol states of a free atom in the DFT code (1 atoms): 11 s on 8 vCPUs (AMD EPYC)."]}